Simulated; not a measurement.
{"property": "how strain changes a point defect's energies", "host": "zinc-blende GaAs", "formula": "GaAs", "defect": "B on a site of Ga paired with a vacancy of As", "symbol": "B_Ga–v_As", "method": "Plane-wave PAW DFT, in a supercell of 256 sites with one k-point away from Γ, Gaussian smearing of 0.01 eV and no symmetry, at 0 K and without vibrations, dispersion or spin–orbit coupling. Each charge starts from its own lowest site, structure and spin, which a search of many sites, rebonded shapes and random moves had found in r²SCAN and HSE06, without strain and with an older build. Other low shapes or spins were tried again here, and any that came lower was taken. HSE06 relaxed the atoms to 0.005 eV/Å without strain, and to 0.01 at each strain of the series. DD-r²SCAN and r²SCAN each moved the atoms again, without strain. Each method has its own lattice and elastic constants, and its cutoff's middle is 390 eV in HSE06, 450 eV in DD-r²SCAN and 450 eV in r²SCAN. DD-r²SCAN is a dielectric-dependent global hybrid on r²SCAN, whose 8.6% of exact exchange is the inverse of r²SCAN's optical permittivity. G₀W₀ gives only the slope of the host's gap, on r²SCAN's orbitals and lattice and among 6×6×6 k-points, and warned that its gap or screening isn't converged. Each relaxed cell was searched for lower electronic states. A strained one starts from the unstrained structure and magnetic order, so another form may come lower under strain. Dipoles come from the stress less the perfect supercell's, averaged over the defect's own symmetry. Charged formation energies have Kumagai and Oba's correction, with r²SCAN's static permittivity and its slope in the strain. Their dipoles take the band edge's own slope, in place of the program's estimated offset.", "known_error": "Against measurements, and as a share of their mean size, HSE06 missed the volumes of 12 dopants in Si, Ge, GaAs and diamond by 20% on average, the pressure shifts of 16 levels in Si, Ge, GaAs and InP by 19%, and the traceless dipoles of 6 defects in Si and diamond by 26%, with every clear sign right. Most of those levels' shifts are largely the band's own. No other host was checked, and so no oxide or nitride.", "definitions": "Strain and stress are positive in tension. The conventional cell's a lies along x and its b in the plane of x and y, and tensors are listed as xx, yy, zz, yz, xz and xy. The elastic dipole is minus the formation energy's slope in the strain, with the atoms' chemical potentials fixed. The relaxation volume is that energy's slope in the pressure, where 1 Å³ is 6.24 meV/GPa. It's the crystal's change of volume at a fixed number of sites. An atom's listed neighbours are only its nearest, and may leave out bonds that are over about a tenth longer. So these volumes and the series leave out the new site that a vacancy's atom may take elsewhere, which its formation volume and enthalpy would include. A charged defect's values depend on where its electrons go, and have the Fermi level tied to the valence band's top unless they name the conduction band. Where a strain splits either edge, dipoles and slopes take its mean, while the series takes the highest valence state and the lowest conduction one. Under biaxial strain the crystal is a film on the named plane with a free face, and under uniaxial stress a bar along the named direction with free sides, both by linear elasticity. Slopes are for the printed orientation under each equivalent plane or direction. The series takes at each sign the one that lowers the energy most, as if the defect could turn. Each charge is oriented and turned by itself, so the difference of two charges' printed slopes needn't be a level's.", "notes": ["By the search it can also take the charge -1, at which it wasn't strained.", "In HSE06 the correction for the charge's images gives +3 Å³ of the relaxation volume of the charge +3, which is less sure for that."], "host_crystal": {"space_group": "F-43m", "a_b_c_Å": {"HSE06": [5.684, 5.684, 5.684], "DD-r²SCAN": [5.658, 5.658, 5.658], "r²SCAN": [5.668, 5.668, 5.668]}, "volume_per_atom_Å3": {"HSE06": 22.95, "DD-r²SCAN": 22.64, "r²SCAN": 22.76}, "bulk_modulus_GPa": {"HSE06": 72, "DD-r²SCAN": 75, "r²SCAN": 72}, "elastic_constants_in_HSE06_GPa": {"C11": 117, "C12": 50, "C44": 60}, "band_gap_eV": {"HSE06": 1.28, "DD-r²SCAN": 1.4, "r²SCAN": 0.96}, "gap_under_pressure_meV_per_GPa": {"HSE06": 117.0, "DD-r²SCAN": 113.9, "r²SCAN": 110.7, "G₀W₀": 123.9}, "dipole_to_add_per_unit_charge_for_the_conduction_band_in_HSE06_eV": [8.4, 8.4, 8.4, 0.0, 0.0, 0.0]}, "states": [{"charge": 3, "net_spin_μB": 0, "structure_in_HSE06": {"point_group_within_0.04_Å": "3m", "in_words": "One B has 3 As at 2.06 Å, and lies 0.65 Å from a site of Ga, which in the perfect crystal has 4 neighbours at a mean 2.46 Å. A site of As, which in the perfect crystal has 4 neighbours at a mean 2.46 Å, is empty, with 3 Ga at 3.01 Å and 1 B at 3.11 Å from its middle. The host's other largest moves are Ga by 0.54 Å, Ga by 0.54 Å and Ga by 0.54 Å.", "nearest_atoms_Å": ["B -0.90 0.90 -0.90", "As -1.82 1.82 0.69", "As 0.69 1.82 -1.82", "As -1.82 -0.69 -1.82", "Ga 2.64 -2.64 -0.82", "Ga -0.82 -2.64 2.64", "Ga 2.64 0.82 2.64"]}, "Bader_charges_and_volumes_in_HSE06": "B +0.17 e and 13.7 Å³; the perfect host's As -0.82 e and 29.4 Å³; the perfect host's Ga +0.82 e and 16.5 Å³", "elastic_dipole_eV": {"HSE06": [3.7, 3.7, 3.7, -2.3, 2.3, -2.3], "DD-r²SCAN": [3.6, 3.6, 3.6, -2.3, 2.3, -2.3], "r²SCAN": [3.7, 3.7, 3.7, -2.2, 2.2, -2.2]}, "relaxation_volume_Å3": {"HSE06": 8.2, "DD-r²SCAN": 7.7, "r²SCAN": 8.1}, "relaxation_volume_with_the_Fermi_level_at_the_conduction_band_Å3": {"HSE06": 64.5, "DD-r²SCAN": 62.4, "r²SCAN": 61.3}, "slopes_of_the_formation_energy": {"meV_per_%_of_biaxial_strain": {"(0 0 1), (0 1 0), (1 0 0)": {"HSE06": -43, "DD-r²SCAN": -41, "r²SCAN": -42}}, "meV_per_%_of_strain_under_uniaxial_stress": {"[1 1 0], [1 0 -1], [0 1 1]": {"HSE06": 2, "DD-r²SCAN": 3, "r²SCAN": 1}, "[1 -1 0], [0 1 -1], [1 0 1]": {"HSE06": -44, "DD-r²SCAN": -43, "r²SCAN": -43}}}}, {"charge": 1, "net_spin_μB": 0, "structure_in_HSE06": {"point_group_within_0.04_Å": "m", "in_words": "One B has 3 As at 2.05 to 2.06 Å, and lies 0.64 Å from a site of Ga, which in the perfect crystal has 4 neighbours at a mean 2.46 Å. A site of As, which in the perfect crystal has 4 neighbours at a mean 2.46 Å, is empty, with 2 Ga at 2.02 Å, 1 Ga at 2.87 Å and 1 B at 3.10 Å from its middle. The host's other largest moves are Ga by 0.55 Å, Ga by 0.55 Å and Ga by 0.41 Å.", "nearest_atoms_Å": ["B -0.89 0.90 -0.89", "Ga 1.95 -2.28 -0.12", "Ga -0.12 -2.28 1.95", "As -1.83 1.83 0.68", "As 0.68 1.83 -1.83", "As -1.82 -0.68 -1.82", "Ga 2.56 0.73 2.56"]}, "Bader_charges_and_volumes_in_HSE06": "B +0.16 e and 13.7 Å³", "elastic_dipole_eV": {"HSE06": [-12.1, -7.6, -12.1, -2.9, 8.2, -2.9], "DD-r²SCAN": [-12.4, -7.9, -12.4, -2.8, 8.1, -2.8], "r²SCAN": [-11.9, -7.8, -11.9, -2.8, 7.8, -2.8]}, "relaxation_volume_Å3": {"HSE06": -23.6, "DD-r²SCAN": -23.2, "r²SCAN": -23.3}, "relaxation_volume_with_the_Fermi_level_at_the_conduction_band_Å3": {"HSE06": -4.9, "DD-r²SCAN": -5.0, "r²SCAN": -5.6}, "slopes_of_the_formation_energy": {"meV_per_%_of_biaxial_strain": {"(0 0 1), (1 0 0)": {"HSE06": 94, "DD-r²SCAN": 97, "r²SCAN": 95}, "(0 1 0)": {"HSE06": 178, "DD-r²SCAN": 180, "r²SCAN": 173}}, "meV_per_%_of_strain_under_uniaxial_stress": {"[1 1 0], [0 1 1]": {"HSE06": 75, "DD-r²SCAN": 76, "r²SCAN": 75}, "[1 -1 0], [0 1 -1]": {"HSE06": 17, "DD-r²SCAN": 19, "r²SCAN": 19}, "[1 0 -1]": {"HSE06": 171, "DD-r²SCAN": 171, "r²SCAN": 164}, "[1 0 1]": {"HSE06": 4, "DD-r²SCAN": 6, "r²SCAN": 6}}}}], "levels": [{"transition": "(+3/+1)", "notes": ["In r²SCAN it lies outside the gap."], "above_the_valence_band_eV": {"HSE06": 0.17, "DD-r²SCAN": 0.07, "r²SCAN": -0.13}, "growth_of_its_distance_from_the_valence_band_meV_per_GPa": {"HSE06": -99, "DD-r²SCAN": -96, "r²SCAN": -98}, "growth_of_its_distance_from_the_conduction_band_meV_per_GPa": {"HSE06": 217, "DD-r²SCAN": 210, "r²SCAN": 209}}], "agreement_of_the_methods": "Each of the defect's volumes and slopes has 3 methods. Of the 13 that aren't close to zero, they agree on every sign, and their range is a median 4% of the largest size. They agree on the order of the charges' volumes.", "series_in_HSE06": {"hydrostatic_pressure": {"volume_change_%": [-1.5, 0.0, 1.5], "pressure_GPa": [1.12, 0.0, -1.04], "band_gap_eV": [1.413, 1.285, 1.158], "charge_+3": {"change_in_formation_energy_meV": [49, 0, -56], "the_same_at_the_conduction_band_meV": [434, 0, -436], "mean_distance_from_B_to_its_3_nearest_As_Å": [2.045, 2.055, 2.064], "mean_distance_from_an_empty_site_of_As_to_its_neighbours_Å": [3.003, 3.033, 3.062]}, "charge_+1": {"change_in_formation_energy_meV": [-170, 0, 150], "the_same_at_the_conduction_band_meV": [-42, 0, 24], "mean_distance_from_B_to_its_3_nearest_As_Å": [2.047, 2.056, 2.064], "mean_distance_from_an_empty_site_of_As_to_its_neighbours_Å": [2.464, 2.499, 2.533]}, "(+3/+1)_above_the_valence_band_eV": [0.057, 0.166, 0.269]}, "biaxial_strain_on_(0 0 1)_unless_another_is_named": {"strain_%": [-2.0, -1.0, 0.0, 1.0, 2.0], "stress_GPa": [-2.67, -1.29, 0.0, 1.2, 2.32], "volume_change_per_unit_strain": 1.15, "band_gap_eV": [1.392, 1.342, 1.285, 1.114, 0.947], "rise_of_the_valence_top_beyond_its_mean_slope_meV": [82, 39, 0, 72, 141], "what_spin–orbit_coupling_would_add_to_that_rise_meV": [1, 1, 0, -29, -48], "charge_+3": {"change_in_formation_energy_meV": [275, 145, 0, 162, 291], "the_same_at_the_conduction_band_meV": [597, 317, 0, -350, -722], "mean_distance_from_B_to_its_3_nearest_As_Å": [2.041, 2.048, 2.055, 2.061, 2.068], "mean_distance_from_an_empty_site_of_As_to_its_neighbours_Å": [2.987, 3.01, 3.033, 3.055, 3.077]}, "charge_+1": {"plane": ["(0 1 0)", "(0 1 0)", null, "(0 0 1)", "(0 0 1)"], "change_in_formation_energy_meV": [-335, -154, 0, 154, 282], "the_same_at_the_conduction_band_meV": [-228, -97, 0, -16, -55], "mean_distance_from_B_to_its_3_nearest_As_Å": [2.042, 2.049, 2.056, 2.062, 2.068], "mean_distance_from_an_empty_site_of_As_to_its_neighbours_Å": [2.467, 2.482, 2.499, 2.529, 2.559]}, "(+3/+1)_above_the_valence_band_eV": [-0.139, 0.017, 0.166, 0.162, 0.162], "notes": ["At -2%, (+3/+1) lies in the valence band, so the charge +3 isn't stable in the gap there, though the supercell holds it."]}, "uniaxial_stress_along_[1 1 0]_unless_another_is_named": {"strain_%": [-1.0, 0.0, 1.0], "stress_GPa": [-1.25, 0.0, 1.19], "volume_change_per_unit_strain": 0.56, "band_gap_eV": [1.27, 1.285, 1.2], "rise_of_the_valence_top_beyond_its_mean_slope_meV": [59, 0, 34], "what_spin–orbit_coupling_would_add_to_that_rise_meV": [-24, 0, -7], "charge_+3": {"direction": ["[1 1 0]", null, "[1 -1 0]"], "change_in_formation_energy_meV": [169, 0, 53], "the_same_at_the_conduction_band_meV": [125, 0, -201], "mean_distance_from_B_to_its_3_nearest_As_Å": [2.05, 2.055, 2.057], "mean_distance_from_an_empty_site_of_As_to_its_neighbours_Å": [3.022, 3.033, 3.044]}, "charge_+1": {"direction": ["[1 0 -1]", null, "[1 0 1]"], "change_in_formation_energy_meV": [-117, 0, 31], "the_same_at_the_conduction_band_meV": [-132, 0, -54], "mean_distance_from_B_to_its_3_nearest_As_Å": [2.051, 2.056, 2.057], "mean_distance_from_an_empty_site_of_As_to_its_neighbours_Å": [2.497, 2.499, 2.515]}, "(+3/+1)_above_the_valence_band_eV": [0.023, 0.166, 0.155]}}, "run_times": ["r²SCAN relaxation and search for lower states of the perfect supercell, in the DFT code (256 atoms): 281 s on 32 vCPUs (AMD EPYC).", "r²SCAN relaxation, in the DFT code, 4 runs (255 atoms): 295 to 592 s each on 16 vCPUs (AMD EPYC).", "HSE06 relaxation and search for lower states of the perfect supercell, in the DFT code (256 atoms): 90 s on one H200.", "HSE06 relaxation and search for lower states, in the DFT code, 2 runs (255 atoms): 95 to 103 s each on one H200.", "HSE06 relaxations and searches for lower states under strain of the perfect supercell, in the DFT code, 7 runs (256 atoms): 164 to 315 s each on one H200.", "HSE06 relaxations and searches for lower states under strain, in the DFT code, 2 runs (255 atoms): 691 to 712 s each on one H200.", "DD-r²SCAN relaxation and search for lower states of the perfect supercell, in the DFT code (256 atoms): 122 s on one H200.", "DD-r²SCAN relaxation and search for lower states, in the DFT code, 2 runs (255 atoms): 132 to 142 s each on one H200.", "r²SCAN relaxation and search for lower states, in the DFT code, 2 runs (255 atoms): 422 to 479 s each on 32 vCPUs (AMD EPYC)."]}